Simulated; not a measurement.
{"material": "Im-3 CoSb₃(110) on Pn-3m SiC₂N₄(110)", "family": "junctions of semiconductors and insulators", "design": {"substrate": "SiC2N4", "film": "CoSb3", "fit": 1}, "method": "One abrupt interface between two stoichiometric slabs in vacuum, at 0 K, with the film strained to the substrate. Indices are on the axes of each space group's standard setting. Each crystal was relaxed beforehand in r²SCAN+rVV10 in VASP. The learned potential PET-MAD ranked its faces and endings, and with D3 chose the arrangement, and but for magnetic metals and some other magnets set the film's thinning and inner displacements and each slab's far face, which DFT holds as they are. r²SCAN+rVV10 in our DFT code (PAW, 480 eV, dipole correction) relaxed up to 6 Å on each side of the interface, and the same atoms of each slab alone, for up to three pairs of endings. The values are those of the pair with the highest work of separation less the cost of its two cuts, which is the potential's less what the bare slabs gain in DFT. That pair's bare substrate is then looked up in a table, made once beforehand, of the slabs that this library's calculations relaxed for the same cut of that face. The lowest in the same cell and on the same k-mesh is taken, unless one on another mesh, or in a smaller cell that tiles this one, is clearly lower. Any with more paired anions is passed over. Here that gives none that is over 0.05 J/m² lower than the search's own. The bare film is the search's own, and may not be its lowest. The film is then joined to the relaxed bare substrate again, as it is wherever under 0.5 J/m² of work is left. On that build the new cell ends 0.72 J/m² below the first, so it's reported, and its positions from the learned potential are that placing's. The single points of both bare slabs are then that build's too, as are the bulk runs that line the slabs up. HSE06's edges are from an earlier build, and keep the places that they have there against the middle of r²SCAN+rVV10's gap. Band edges are those of the unstrained bulk crystals in HSE06, plus any spin–orbit shift, lined up by the atoms' potentials in each slab's middle, and followed to the interface along any field there. The spin–orbit shifts of CoSb₃ are from r²SCAN in VASP.", "check_against_measurements": {"summary": "The valence offsets were compared with published measurements on 103 pairs, whatever face was measured, and the conduction offsets on 40, many of them derived from measured gaps. They were 0.91 and 0.93 eV off (root mean square). Half of the valence offsets were within 0.38 eV, but 19 missed by over 1 eV, and the worst by 3.9 eV. Sorted afterwards, those with a face that is said to be made neutral by a partly filled plane, or with a warning of a field, did no better than predicting no change, and those with a gap of over 6 eV were about 1.2 eV off. The work and the dipole are unchecked. About a fifth of the library was added after this comparison: most of its magnets, ordered alloys and semimetals, every crystal of over 24 atoms, and those with Pr, Nd or a noble gas.", "properties": {"valence offset": {"bar": "missed, with a mean error in a change of 0.92 eV, against a bar of 0.35 and 1.76 for predicting no change", "least_change_taken_as_resolved": "0.95 eV"}, "conduction offset": {"bar": "missed, with a mean error in a change of 0.70 eV, against a bar of 0.35 and 1.42 for predicting no change", "least_change_taken_as_resolved": "0.95 eV"}}}, "warnings": ["Nothing tests how far the two crystals would react in time, or whether this interface could be grown. Other faces, endings or oxygen contents can give very different values."], "caution": "Some of these results are doubtful; see the notes after them.", "substrate": {"formula": "SiC2N4", "space_group": "Pn-3m", "lattice_lengths_A": [6.639, 6.639, 6.639], "face": "(110)", "cells_in_the_ending": 1, "outer_planes_before_relaxing": "N, C at 1.0 Å, N at 2.0 Å (the cut goes through a plane of N₂, and leaves it partly filled, with N)", "on_the_relaxed_bare_face": "each element's outermost atom lies at a depth of 0.0 Å for N, 0.2 Å for C and 1.3 Å for Si", "hse06_gap_eV": 5.56, "r2scan_rvv10_gap_without_spin_orbit_coupling_eV": 4.79, "spin_orbit_coupling_included": false, "bare_ionisation_energy_eV": 7.31, "bare_electron_affinity_eV": 1.75}, "film": {"formula": "CoSb3", "space_group": "Im-3", "lattice_lengths_A": [9.019, 9.019, 9.019], "face": "(110)", "cells_in_the_ending": 1, "outer_planes_before_relaxing": "CoSb, Sb₂ at 1.1 Å, Sb₃ at 2.1 Å (the cut goes through a plane of Co₂Sb₂, and leaves it partly filled, with CoSb)", "on_the_relaxed_bare_face": "each element's outermost atom lies at a depth of 0.0 Å for Co and 0.3 Å for Sb", "note": "The lattice lengths are the unstrained crystal's, and the bare levels the strained film's.", "hse06_gap_eV": 0.76, "r2scan_rvv10_gap_without_spin_orbit_coupling_eV": 0.49, "spin_orbit_coupling_included": true, "bare_ionisation_energy_eV": null, "bare_electron_affinity_eV": null}, "fit": "2 cells of CoSb₃(110) on 2 of SiC₂N₄(110), with [001] along [1-10], in 124.7 Å² and 240 atoms; the film is strained by +4.1% and +4.1% in the plane and −2.4% along its normal", "values": {"valence_offset_eV": null, "conduction_offset_eV": null, "work_of_separation_J_per_m2": null, "shortest_distance_across_A": 1.86, "interface_dipole_eV": null, "alignment": null}, "standard_errors": {"valence_offset_eV": null, "conduction_offset_eV": null, "interface_dipole_eV": null}, "definitions": {"valence_offset_eV": "The film's valence edge less the substrate's.", "conduction_offset_eV": "The film's conduction edge less the substrate's.", "work_of_separation_J_per_m2": "The energy to part the interface into two relaxed slabs, with the film still strained.", "shortest_distance_across_A": "The shortest distance between an atom of the substrate and one of the film.", "interface_dipole_eV": "How far joining raises the film's levels against the substrate's, from where a common vacuum level puts them.", "standard_errors": "Rough allowances for tied endings, a field in a slab, charge in r²SCAN's bands or a semimetal's gap on the k-mesh. They aren't statistical, and leave out the method's own error."}, "search": ["SiC₂N₄ ends, before relaxing and in one cell of its face, in N, C at 1.0 Å, N at 2.0 Å (the cut goes through a plane of N₂, and leaves it partly filled, with N)", "CoSb₃ ends, before relaxing and in one cell of its face, in CoSb, Sb₂ at 1.1 Å, Sb₃ at 2.1 Å (the cut goes through a plane of Co₂Sb₂, and leaves it partly filled, with CoSb)"], "other_endings": null, "bonding": "shortest distance across 1.86 Å (Co–C, the film's atom first); contacts within 1.17 times their covalent radii and 0.7 Å of both atoms' shortest: Co–C 0.8 per nm² at 1.86 Å, Co–N 1.6 per nm² at 1.86–1.97 Å", "structure": {"cell_A": [[0.0, 9.39, 0.0], [-13.279, 0.0, 0.0], [0.0, 0.0, 57.6]], "symbols": "N C N Si Si C C N N N N N N C C N N Si Si C C N N N N N N C C N N Si Si C C N N N N N N C C N N Si Si C C N N N N N C N N C N Si Si C C N N N N N N C C N N Si Si C C N N N N N N C C N N Si Si C C N N N N N N C C N N Si Si C C N N N N N C N Co Sb Sb Sb Sb Sb Sb Co Co Sb Sb Sb Sb Sb Sb Co Co Sb Sb Sb Sb Sb Sb Co Co Sb Sb Sb Sb Sb Sb Co Co Sb Sb Sb Sb Sb Sb Co Co Sb Sb Sb Sb Sb Sb Co Co Sb Sb Sb Sb Sb Sb Co Co Sb Sb Sb Sb Sb Sb Co Co Sb Sb Sb Sb Sb Sb Co Co Sb Sb Sb Sb Sb Sb Co Co Sb Sb Sb Sb Sb Sb Co Co Sb Sb Sb Sb Sb Sb Co Co Sb Sb Sb Sb Sb Sb Co Co Sb Sb Sb Sb Sb Sb Co Co Sb Sb Sb Sb Sb Sb Co Co Sb Sb Sb Sb Sb Sb Co", "substrate_atoms": 112, "positions_from_the_learned_potential_A": [[-4.81, 4.97, 6.86], [-5.18, 5.06, 7.97], [-5.51, 5.14, 9.2], [-6.69, 5.15, 10.3], [-2.95, 0.44, 10.83], [-1.91, 7.36, 10.43], [-1.57, 2.67, 10.19], [-2.76, 8.24, 10.68], [-1.18, 6.46, 10.22], [-1.98, 1.5, 10.08], [-1.09, 3.74, 10.27], [-4.21, 1.0, 11.73], [-6.12, 5.23, 11.89], [-4.94, 0.45, 12.56], [-5.18, 4.98, 12.62], [-5.67, 0.0, 13.36], [-4.29, 4.69, 13.36], [-6.64, 0.0, 14.73], [-3.32, 4.69, 14.73], [-1.66, 2.35, 14.73], [-1.66, 7.04, 14.73], [-2.35, 3.33, 14.73], [-0.97, 1.37, 14.73], [-2.35, 6.06, 14.73], [-0.97, 8.02, 14.73], [-4.29, 4.69, 16.1], [-5.67, 0.0, 16.1], [-4.98, 4.69, 17.08], [-4.98, 0.0, 17.08], [-5.67, 4.69, 18.06], [-4.29, 0.0, 18.06], [-6.64, 4.69, 19.42], [-3.32, 0.0, 19.42], [-1.66, 7.04, 19.42], [-1.66, 2.35, 19.42], [-2.35, 8.02, 19.42], [-0.97, 6.06, 19.42], [-2.35, 1.37, 19.42], [-0.97, 3.33, 19.42], [-4.31, 9.36, 20.79], [-5.69, 4.74, 20.81], [-5.2, 0.52, 21.39], [-4.82, 4.37, 21.55], [-6.11, 1.07, 21.97], [-3.93, 4.07, 22.31], [-6.99, 1.33, 23.39], [-3.03, 3.33, 23.52], [-1.94, 0.85, 23.2], [-1.44, 5.45, 23.58], [-2.33, 1.94, 22.85], [-1.6, 9.13, 23.53], [-1.83, 4.4, 24.05], [-1.03, 6.47, 23.1], [-5.93, 1.41, 24.73], [-4.97, 2.15, 24.77], [-4.0, 2.88, 24.84], [-11.44, 4.97, 6.86], [-11.82, 5.06, 7.97], [-12.14, 5.14, 9.2], [-0.05, 5.15, 10.3], [-9.59, 0.44, 10.83], [-8.55, 7.36, 10.43], [-8.21, 2.67, 10.19], [-9.4, 8.24, 10.68], [-7.82, 6.46, 10.22], [-8.62, 1.5, 10.08], [-7.73, 3.74, 10.27], [-10.85, 1.0, 11.73], [-12.75, 5.23, 11.89], [-11.58, 0.45, 12.56], [-11.82, 4.98, 12.62], [-12.31, 0.0, 13.36], [-10.92, 4.69, 13.36], [0.0, 0.0, 14.73], [-9.96, 4.69, 14.73], [-8.3, 2.35, 14.73], [-8.3, 7.04, 14.73], [-8.99, 3.33, 14.73], [-7.61, 1.37, 14.73], [-8.99, 6.06, 14.73], [-7.61, 8.02, 14.73], [-10.92, 4.69, 16.1], [-12.31, 0.0, 16.1], [-11.62, 4.69, 17.08], [-11.62, 0.0, 17.08], [-12.31, 4.69, 18.06], [-10.92, 0.0, 18.06], [0.0, 4.69, 19.42], [-9.96, 0.0, 19.42], [-8.3, 7.04, 19.42], [-8.3, 2.35, 19.42], [-8.99, 8.02, 19.42], [-7.61, 6.06, 19.42], [-8.99, 1.37, 19.42], [-7.61, 3.33, 19.42], [-10.93, 0.04, 20.8], [-12.32, 4.64, 20.8], [-11.84, 8.88, 21.38], [-11.53, 5.02, 21.63], [-12.76, 8.35, 21.94], [-10.73, 5.32, 22.46], [-0.37, 8.0, 23.33], [-9.79, 5.96, 23.7], [-8.24, 3.79, 23.72], [-8.53, 8.39, 23.36], [-8.68, 4.8, 24.22], [-7.78, 2.8, 23.21], [-8.98, 7.32, 23.07], [-8.1, 0.1, 23.63], [-12.64, 7.98, 24.71], [-11.71, 7.21, 24.85], [-10.77, 6.45, 25.01], [-5.07, 5.1, 50.74], [-4.42, 2.81, 50.43], [-7.23, 4.58, 49.89], [-7.2, 1.72, 49.94], [-2.2, 3.08, 48.68], [-3.84, 9.27, 48.98], [-3.86, 6.25, 48.98], [-1.7, 0.76, 47.86], [-8.31, 0.74, 47.91], [-6.05, 6.27, 46.97], [-6.03, 9.32, 47.01], [-8.3, 3.09, 46.84], [-2.81, 1.62, 45.79], [-2.8, 4.58, 45.8], [-6.15, 3.11, 44.85], [-5.0, 0.76, 44.81], [-5.0, 5.45, 44.81], [-10.49, 3.1, 44.78], [-0.55, 4.57, 43.78], [-0.55, 1.63, 43.78], [-8.37, 3.1, 42.78], [-3.92, 4.64, 42.67], [-3.92, 1.56, 42.67], [-8.32, 0.76, 41.7], [-1.68, 0.75, 41.7], [-6.07, 1.55, 40.72], [-6.08, 4.64, 40.72], [-1.63, 3.1, 40.61], [-9.44, 1.63, 39.61], [-9.44, 4.58, 39.61], [-12.78, 3.11, 38.62], [-5.0, 5.45, 38.58], [-5.0, 0.75, 38.58], [-3.85, 3.1, 38.55], [-7.19, 4.57, 37.55], [-7.19, 1.63, 37.55], [-1.73, 3.1, 36.56], [-3.92, 9.34, 36.44], [-3.92, 6.26, 36.45], [-1.68, 0.76, 35.47], [-8.32, 0.75, 35.47], [-6.07, 6.25, 34.49], [-6.08, 9.33, 34.49], [-8.27, 3.1, 34.38], [-2.81, 1.63, 33.38], [-2.8, 4.58, 33.38], [-6.15, 3.11, 32.39], [-5.0, 0.76, 32.36], [-5.0, 5.45, 32.36], [-10.49, 3.1, 32.32], [-0.57, 4.59, 31.36], [-0.56, 1.62, 31.39], [-8.34, 3.12, 30.33], [-4.01, 4.63, 30.13], [-3.97, 1.57, 30.17], [-8.36, 0.78, 29.25], [-1.66, 0.77, 29.31], [-6.15, 1.59, 28.2], [-6.17, 4.61, 28.14], [-1.14, 3.11, 28.56], [-9.48, 1.85, 27.24], [-9.36, 4.71, 27.17], [-12.22, 2.92, 26.72], [-4.93, 0.51, 26.42], [-11.71, 0.41, 50.74], [-11.06, 7.5, 50.43], [-0.59, 9.27, 49.89], [-0.56, 6.42, 49.94], [-8.84, 7.77, 48.68], [-10.48, 4.58, 48.98], [-10.5, 1.56, 48.98], [-8.34, 5.45, 47.86], [-1.67, 5.43, 47.91], [-12.69, 1.58, 46.97], [-12.67, 4.63, 47.01], [-1.66, 7.79, 46.84], [-9.45, 6.31, 45.79], [-9.44, 9.28, 45.8], [-12.78, 7.8, 44.85], [-11.64, 5.45, 44.81], [-11.64, 0.75, 44.81], [-3.85, 7.8, 44.78], [-7.19, 9.27, 43.78], [-7.19, 6.32, 43.78], [-1.73, 7.8, 42.78], [-10.56, 9.34, 42.67], [-10.56, 6.26, 42.67], [-1.68, 5.45, 41.7], [-8.32, 5.45, 41.7], [-12.71, 6.25, 40.72], [-12.72, 9.33, 40.72], [-8.27, 7.8, 40.61], [-2.81, 6.32, 39.61], [-2.8, 9.27, 39.61], [-6.15, 7.8, 38.62], [-11.64, 0.76, 38.58], [-11.64, 5.45, 38.58], [-10.49, 7.8, 38.55], [-0.55, 9.27, 37.55], [-0.55, 6.32, 37.55], [-8.37, 7.8, 36.56], [-10.56, 4.64, 36.44], [-10.56, 1.56, 36.45], [-8.32, 5.45, 35.47], [-1.68, 5.45, 35.47], [-12.71, 1.55, 34.49], [-12.72, 4.64, 34.49], [-1.63, 7.8, 34.38], [-9.44, 6.32, 33.38], [-9.44, 9.27, 33.38], [-12.78, 7.8, 32.39], [-11.64, 5.45, 32.36], [-11.64, 0.75, 32.36], [-3.85, 7.8, 32.32], [-7.21, 9.29, 31.36], [-7.2, 6.32, 31.39], [-1.7, 7.81, 30.33], [-10.65, 9.33, 30.13], [-10.61, 6.26, 30.17], [-1.72, 5.47, 29.25], [-8.3, 5.46, 29.31], [-12.79, 6.28, 28.2], [-12.81, 9.31, 28.14], [-7.78, 7.8, 28.56], [-2.84, 6.54, 27.24], [-2.72, 0.02, 27.17], [-5.58, 7.62, 26.72], [-11.57, 5.21, 26.42]], "relaxed_positions_A": [[-4.81, 4.97, 6.86], [-5.18, 5.06, 7.97], [-5.51, 5.14, 9.2], [-6.69, 5.15, 10.3], [-2.95, 0.44, 10.83], [-1.91, 7.36, 10.43], [-1.57, 2.67, 10.19], [-2.76, 8.24, 10.68], [-1.18, 6.46, 10.22], [-1.98, 1.5, 10.08], [-1.09, 3.74, 10.27], [-4.21, 1.0, 11.73], [-6.12, 5.23, 11.89], [-4.94, 0.45, 12.56], [-5.18, 4.98, 12.62], [-5.67, 0.0, 13.36], [-4.29, 4.69, 13.36], [-6.64, 0.0, 14.73], [-3.32, 4.69, 14.73], [-1.66, 2.35, 14.73], [-1.66, 7.04, 14.73], [-2.35, 3.33, 14.73], [-0.97, 1.37, 14.73], [-2.35, 6.06, 14.73], [-0.97, 8.02, 14.73], [-4.29, 4.69, 16.1], [-5.67, 0.0, 16.1], [-4.98, 4.69, 17.08], [-4.98, 0.0, 17.08], [-5.67, 4.69, 18.06], [-4.29, 0.0, 18.06], [-6.64, 4.69, 19.42], [-3.32, 0.0, 19.42], [-1.66, 7.04, 19.42], [-1.66, 2.35, 19.42], [-2.35, 8.02, 19.42], [-0.97, 6.06, 19.42], [-2.35, 1.37, 19.42], [-0.97, 3.33, 19.42], [-4.32, 9.36, 20.78], [-5.68, 4.74, 20.8], [-5.17, 0.61, 21.37], [-4.91, 4.39, 21.65], [-6.03, 1.22, 21.94], [-4.14, 4.12, 22.53], [-6.77, 1.48, 23.45], [-3.14, 3.4, 23.7], [-2.08, 0.91, 23.26], [-1.44, 5.52, 23.54], [-2.5, 1.99, 22.94], [-1.71, 9.18, 23.56], [-1.85, 4.47, 23.97], [-0.98, 6.54, 23.08], [-5.64, 1.36, 24.7], [-4.65, 1.99, 25.28], [-3.84, 2.96, 25.15], [-11.44, 4.97, 6.86], [-11.82, 5.06, 7.97], [-12.14, 5.14, 9.2], [-0.05, 5.15, 10.3], [-9.59, 0.44, 10.83], [-8.55, 7.36, 10.43], [-8.21, 2.67, 10.19], [-9.4, 8.24, 10.68], [-7.82, 6.46, 10.22], [-8.62, 1.5, 10.08], [-7.73, 3.74, 10.27], [-10.85, 1.0, 11.73], [-12.75, 5.23, 11.89], [-11.58, 0.45, 12.56], [-11.82, 4.98, 12.62], [-12.31, 0.0, 13.36], [-10.92, 4.69, 13.36], [0.0, 0.0, 14.73], [-9.96, 4.69, 14.73], [-8.3, 2.35, 14.73], [-8.3, 7.04, 14.73], [-8.99, 3.33, 14.73], [-7.61, 1.37, 14.73], [-8.99, 6.06, 14.73], [-7.61, 8.02, 14.73], [-10.92, 4.69, 16.1], [-12.31, 0.0, 16.1], [-11.62, 4.69, 17.08], [-11.62, 0.0, 17.08], [-12.31, 4.69, 18.06], [-10.92, 0.0, 18.06], [0.0, 4.69, 19.42], [-9.96, 0.0, 19.42], [-8.3, 7.04, 19.42], [-8.3, 2.35, 19.42], [-8.99, 8.02, 19.42], [-7.61, 6.06, 19.42], [-8.99, 1.37, 19.42], [-7.61, 3.33, 19.42], [-10.95, 0.05, 20.78], [-12.3, 4.65, 20.8], [-11.93, 8.98, 21.31], [-11.46, 5.14, 21.52], [-12.93, 8.55, 21.83], [-10.6, 5.58, 22.23], [-0.45, 8.12, 23.26], [-9.74, 6.15, 23.56], [-8.05, 4.01, 23.71], [-8.51, 8.66, 23.42], [-8.58, 5.04, 24.06], [-7.48, 3.01, 23.38], [-9.08, 7.63, 23.14], [-7.99, 0.32, 23.66], [-12.57, 8.16, 24.55], [-11.76, 7.29, 24.73], [-10.88, 6.42, 24.87], [-5.09, 5.0, 50.68], [-4.44, 2.71, 50.37], [-7.24, 4.48, 49.83], [-7.21, 1.62, 49.88], [-2.21, 2.98, 48.62], [-3.86, 9.17, 48.92], [-3.88, 6.15, 48.92], [-1.71, 0.66, 47.8], [-8.33, 0.64, 47.85], [-6.06, 6.17, 46.91], [-6.04, 9.22, 46.95], [-8.32, 2.99, 46.78], [-2.83, 1.52, 45.73], [-2.81, 4.48, 45.74], [-6.16, 3.01, 44.79], [-5.02, 0.65, 44.75], [-5.01, 5.35, 44.75], [-10.51, 3.0, 44.72], [-0.56, 4.47, 43.72], [-0.57, 1.53, 43.72], [-8.39, 3.0, 42.72], [-3.94, 4.54, 42.61], [-3.94, 1.46, 42.62], [-8.33, 0.66, 41.64], [-1.69, 0.65, 41.64], [-6.09, 1.45, 40.66], [-6.09, 4.54, 40.66], [-1.64, 3.0, 40.55], [-9.46, 1.52, 39.55], [-9.45, 4.48, 39.55], [-12.8, 3.01, 38.56], [-5.02, 5.35, 38.53], [-5.01, 0.65, 38.52], [-3.87, 3.0, 38.49], [-7.2, 4.47, 37.49], [-7.21, 1.53, 37.49], [-1.75, 3.0, 36.5], [-3.94, 9.24, 36.39], [-3.94, 6.16, 36.39], [-1.69, 0.66, 35.41], [-8.33, 0.65, 35.41], [-6.09, 6.14, 34.43], [-6.09, 9.23, 34.43], [-8.28, 3.0, 34.32], [-2.82, 1.52, 33.32], [-2.81, 4.48, 33.32], [-6.16, 3.01, 32.33], [-5.02, 0.65, 32.3], [-5.01, 5.35, 32.3], [-10.51, 3.0, 32.26], [-0.58, 4.49, 31.3], [-0.58, 1.53, 31.32], [-8.35, 2.97, 30.3], [-4.02, 4.56, 30.05], [-3.99, 1.5, 30.12], [-8.36, 0.62, 29.21], [-1.72, 0.68, 29.23], [-6.17, 1.47, 28.18], [-6.21, 4.47, 28.08], [-1.15, 3.02, 28.46], [-9.56, 1.55, 27.18], [-9.46, 4.34, 27.3], [-12.25, 2.94, 26.58], [-5.11, 0.47, 26.24], [-11.72, 0.31, 50.68], [-11.08, 7.4, 50.37], [-0.61, 9.17, 49.83], [-0.57, 6.32, 49.88], [-8.85, 7.67, 48.62], [-10.5, 4.48, 48.92], [-10.51, 1.46, 48.92], [-8.35, 5.35, 47.8], [-1.69, 5.33, 47.85], [-12.7, 1.48, 46.91], [-12.68, 4.53, 46.95], [-1.68, 7.69, 46.78], [-9.47, 6.21, 45.73], [-9.45, 9.18, 45.74], [-12.8, 7.7, 44.79], [-11.65, 5.35, 44.75], [-11.65, 0.65, 44.75], [-3.87, 7.7, 44.72], [-7.2, 9.17, 43.72], [-7.21, 6.22, 43.72], [-1.75, 7.7, 42.72], [-10.58, 9.24, 42.61], [-10.58, 6.16, 42.62], [-1.69, 5.35, 41.64], [-8.33, 5.35, 41.64], [-12.73, 6.14, 40.66], [-12.73, 9.23, 40.66], [-8.28, 7.7, 40.55], [-2.82, 6.22, 39.55], [-2.81, 9.17, 39.55], [-6.16, 7.7, 38.56], [-11.65, 0.65, 38.53], [-11.65, 5.35, 38.52], [-10.51, 7.7, 38.49], [-0.56, 9.17, 37.49], [-0.57, 6.22, 37.49], [-8.39, 7.7, 36.5], [-10.58, 4.54, 36.39], [-10.58, 1.46, 36.39], [-8.33, 5.35, 35.41], [-1.69, 5.35, 35.41], [-12.73, 1.45, 34.43], [-12.73, 4.54, 34.43], [-1.64, 7.7, 34.32], [-9.46, 6.22, 33.32], [-9.45, 9.17, 33.32], [-12.8, 7.7, 32.33], [-11.65, 5.35, 32.3], [-11.65, 0.65, 32.3], [-3.87, 7.7, 32.26], [-7.21, 9.16, 31.31], [-7.21, 6.19, 31.34], [-1.7, 7.71, 30.26], [-10.68, 9.22, 30.08], [-10.65, 6.16, 30.11], [-1.71, 5.36, 29.18], [-8.34, 5.3, 29.27], [-12.79, 6.19, 28.09], [-12.84, 9.2, 28.11], [-7.82, 7.64, 28.55], [-2.73, 6.36, 27.1], [-2.87, -0.11, 27.19], [-5.4, 7.48, 27.0], [-11.45, 5.21, 26.32]], "largest_force_eV_per_A": 0.065}, "notes_on_the_results": {"warnings": ["The slab of SiC₂N₄ carries a field. The values are less sure for that.", "Alone, the slab of SiC₂N₄ has states deep in its gap, as a face that isn't fully reconstructed does. Its bare levels, the dipole and the work may therefore be far from a real surface's, and so may the line-up where the crystals hardly bond.", "CoSb₃'s bare levels, and so the dipole, are those of its partly filled plane, and may be far from a real surface's. So may the line-up, where the crystals hardly bond.", "The joined cell has rearranged, moving an atom of N in SiC₂N₄ by 3.9 Å, and another search could end elsewhere.", "Alone, the slab of SiC₂N₄ has rearranged, moving an atom of N by 3.9 Å. Its bare levels are that slab's, and the work is measured against it.", "In the joined cell, through much of the slab of SiC₂N₄, some distances between neighbours have changed by about 0.8 Å beyond any strain, so it may no longer have the structure that is named.", "The comparison with measurements had each search's own bare slabs and joined cell, so it doesn't test a work that is found this way.", "The comparison with measurements had no search of the whole zone, and took every spin–orbit shift from r²SCAN, so it doesn't test how the edges of CoSb₃ are found here."], "why_null": "Values of bare_ionisation_energy_eV, bare_electron_affinity_eV, valence_offset_eV, conduction_offset_eV, work_of_separation_J_per_m2, interface_dipole_eV, alignment and other_endings that aren't known to be sound are left out."}, "run_times": ["structure search with the learned potential PET-MAD and D3 (240 atoms): 1,113 s on 16 vCPUs (AMD EPYC).", "r²SCAN+rVV10 potentials and edges of a bulk crystal in our DFT code, 2 runs (14 to 16 atoms): 5 to 6 s each on 16 vCPUs (AMD EPYC).", "HSE06 band edges of a bulk crystal in our DFT code, 2 runs (14 to 16 atoms): 7 to 13 s each on 16 vCPUs (AMD EPYC).", "r²SCAN+rVV10 relaxation of a slab in our DFT code, 8 runs (112 to 240 atoms): 127 to 4,162 s each on 16 vCPUs (Intel Xeon).", "r²SCAN+rVV10 single point of a slab in our DFT code, 5 runs (112 to 240 atoms): 44 to 891 s each on 16 vCPUs (Intel Xeon).", "r²SCAN+rVV10 single point of a slab in our DFT code, 2 runs (240 atoms): 514 to 728 s each on 16 vCPUs (Intel Xeon).", "r²SCAN+rVV10 single point of a slab in our DFT code, 2 runs (112 to 128 atoms): 128 to 191 s each on 8 vCPUs (Intel Xeon).", "potentials and band edges of a bulk crystal in our DFT code, in r²SCAN+rVV10, 2 runs (14 to 16 atoms): 5 to 22 s each on 16 vCPUs (AMD EPYC, Intel Xeon).", "search of a film's placings with the learned potential PET-MAD and D3 (240 atoms): 165 s on 16 vCPUs (Intel Xeon).", "r²SCAN+rVV10 relaxation of a slab in our DFT code (240 atoms): 1,017 s on 32 vCPUs (Intel Xeon).", "HSE06 band edges of SiC₂N₄, at listed points and over the zone, in our DFT code (14 atoms): 13 s on 16 vCPUs (AMD EPYC).", "HSE06 band edges of CoSb₃, at listed points and over the zone, in our DFT code (16 atoms): 22 s on 16 vCPUs (Intel Xeon)."]}